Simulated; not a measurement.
{"material": "I4/mcm Ta₅Si₃(101) on P-3m1 Cs₂PtC₂(10-10)", "family": "metals on semiconductors and insulators", "design": {"substrate": "Cs2PtC2", "film": "Ta5Si3", "fit": 1}, "method": "One abrupt interface between two stoichiometric slabs in vacuum, at 0 K, with the film strained to the substrate. Each crystal was relaxed beforehand in r²SCAN+rVV10 in VASP. The learned potential PET-MAD ranked its faces and endings, and with D3 chose the arrangement, and but for a ferromagnet set the film's thinning and inner displacements and each slab's far face, which DFT holds as they are. r²SCAN+rVV10 in our DFT code (PAW, 480 eV, dipole correction) relaxed up to 6 Å on each side of the interface, and the same atoms of each slab alone, for up to three pairs of endings. The values are those of the pair with the highest work of separation less what its two cuts cost in the potential. Band edges are those of the unstrained bulk crystals in HSE06, plus any spin–orbit shift from r²SCAN in VASP, lined up by the atoms' potentials in each slab's middle, and followed to the interface along any field there.", "check_against_measurements": {"summary": "The barriers were compared with published measurements on 249 pairs, whatever face was measured and with a pair's two barriers related by its measured gap, and were 0.45 eV off for electrons and 0.53 for holes (root mean square), with the largest misses on wide gaps. Their differences between two substrates under one metal beat predicting none, though for electrons only narrowly without the gaps of over 5 eV, but those between two metals on one substrate didn't: they were 0.44 eV off against 0.38, though 70% of those measured at 0.2 eV or more had the right sign. The works were compared with those of 62 pairs, mostly from liquid drops on ceramics or glass and then raised by 28% (the median by which the solid metals' calculated surface energies exceed their liquids' measured surface tensions), and were 0.76 J/m² too high on average, most of all on nitrides, SiC and diamond, and their differences were worse than predicting none (1.04 against 0.54 J/m²). The dipole is unchecked. Where two metals' barriers were calculated to differ by 0.65 eV or more, the measured difference was typically a third of that, so a ranking of metals is the calculation's, and may not hold in real contacts. The 25 electron barriers that were calculated at 0.6 eV or less, with 1.5 eV or more for holes, were 0.5 eV too low on average. About a fifth of the library was added after this comparison: most of its magnets, ordered alloys and semimetals, every crystal of over 24 atoms, and those with Pr, Nd or a noble gas. Eleven electron barriers with those metals, seven of them Cr's, were then 0.77 eV off, or 0.43 without Cr on BN, which was 2.2 eV too low. Three more were stopped unfinished.", "properties": {"electron barrier": {"bar": "missed, with an error in a change of substrate of 0.63 eV, against a bar of 0.40 and 1.31 for predicting no change", "least_change_taken_as_resolved": "0.65 eV"}, "hole barrier": {"bar": "missed, with an error in a change of substrate of 0.80 eV, against a bar of 0.40 and 1.71 for predicting no change", "least_change_taken_as_resolved": "0.8 eV"}}, "failed": {"a barrier's change between two metals on one substrate": "an error of 0.44 eV, against a bar of 0.40 and 0.38 for predicting no change", "work of separation": "an error in a change of 1.04 J/m², against a bar of 0.45 and 0.54 for predicting no change"}}, "known_limit": "Against measurements of liquid metals on crystals with a gap, this method's works of separation did worse than predicting no change. They are those of ideal, clean faces, and can be many times the measured ones, above all on diamond, SiC and nitrides. Where a line on other endings gives only their values, their warnings weren't printed. Such an ending may have a field, charge in its bands, next to no gap or rearranged atoms, as about half of those in a test of junctions did.", "warnings": ["Nothing tests whether the two crystals would react, or whether this interface could be grown. Other faces, endings or oxygen contents can give very different values."], "caution": "Some of these results are doubtful; see the notes after them.", "substrate": {"formula": "Cs2PtC2", "space_group": "P-3m1", "lattice_lengths_A": [5.638, 5.638, 5.199], "face": "(10-10)", "cells_in_the_ending": 1, "outer_planes_before_relaxing": "Cs, PtC₂ at 1.6 Å", "hse06_gap_eV": 1.51, "spin_orbit_coupling_included": true, "bare_ionisation_energy_eV": 1.82, "bare_electron_affinity_eV": 0.31}, "film": {"formula": "Ta5Si3", "space_group": "I4/mcm", "lattice_lengths_A": [9.935, 9.935, 5.081], "face": "(101)", "cells_in_the_ending": 1, "outer_planes_before_relaxing": "Ta, Ta at 0.7 Å, TaSi at 1.2 Å, Ta₂Si at 1.5 Å", "bare_work_function_eV": 3.89}, "fit": "1 cell of Ta₅Si₃(101) on 2 of Cs₂PtC₂(10-10), with [11-1] along [1-213], in 58.6 Å² and 98 atoms; the film is strained by +4.7% and +1.1% in the plane and −1.8% along its normal", "values": {"electron_barrier_eV": 0.03, "hole_barrier_eV": 1.48, "work_of_separation_J_per_m2": 1.17, "shortest_distance_across_A": 2.18, "interface_dipole_eV": 3.55}, "standard_errors": {"electron_barrier_eV": 0.05, "hole_barrier_eV": 0.05}, "definitions": {"electron_barrier_eV": "The substrate's conduction edge less the Fermi level.", "hole_barrier_eV": "The Fermi level less the substrate's valence edge.", "work_of_separation_J_per_m2": "The energy to part the interface into two relaxed slabs, with the film still strained.", "shortest_distance_across_A": "The shortest distance between an atom of the substrate and one of the film.", "interface_dipole_eV": "How far joining raises the film's levels against the substrate's, from where a common vacuum level puts them.", "standard_errors": "Rough allowances for tied endings, a field in a slab or charge in r²SCAN's bands. They aren't statistical, and leave out the method's own error."}, "search": ["the learned potential PET-MAD, with D3's dispersion, relaxed 48 placings of 3 pairs of endings, and has a work of separation of 1.29 J/m² for this one", "Cs₂PtC₂ ends, before relaxing and in one cell of its face, in Cs, PtC₂ at 1.6 Å", "Ta₅Si₃ ends, before relaxing and in one cell of its face, in Ta, Ta at 0.7 Å, TaSi at 1.2 Å, Ta₂Si at 1.5 Å"], "other_endings": ["in the same DFT with Ta₅Si₃ ending in Ta, TaSi at 0.5 Å, Ta₂Si at 0.8 Å, Si at 1.2 Å, which ranks 0.05 J/m² behind: electron barrier 0.03 eV, hole barrier 1.48 eV, dipole +3.93 eV and work of separation 0.95 J/m²", "in the same DFT with Ta₅Si₃ ending in TaSi, Ta₂Si at 0.4 Å, Si at 0.8 Å, Ta at 1.2 Å, which ranks 0.67 J/m² behind: electron barrier 1.33 eV, hole barrier 0.18 eV, dipole +2.46 eV and work of separation 0.50 J/m²"], "bonding": "shortest distance across 2.18 Å (Ta–C, the film's atom first); contacts within 1.17 times their covalent radii and 0.7 Å of both atoms' shortest: Ta–C 6.8 per nm² at 2.18–2.57 Å, Ta–Pt 5.1 per nm² at 2.69–2.82 Å, Ta–Cs 3.4 per nm² at 3.12–3.76 Å, Si–Cs 5.1 per nm² at 3.29–3.72 Å", "structure": {"cell_A": [[5.199, 5.638, 0.0], [-5.199, 5.638, 0.0], [0.0, 0.0, 50.4]], "symbols": "Cs Pt C C Cs Cs Pt C C Cs Cs Pt C C Cs Cs Pt C C Cs Cs Pt C C Cs Cs Pt C C Cs Cs Pt C C Cs Cs Pt C C Cs Cs Pt C C Cs Cs Pt C C Cs Si Ta Ta Si Ta Si Ta Ta Si Ta Ta Si Ta Si Ta Ta Si Ta Ta Si Ta Si Ta Ta Si Ta Ta Si Ta Si Ta Ta Si Ta Ta Si Ta Si Ta Ta Si Ta Ta Si Ta Si Ta Ta", "substrate_atoms": 50, "positions_from_the_learned_potential_A": [[-1.59, 8.48, 7.21], [-4.91, 5.65, 8.77], [-1.68, 5.65, 8.8], [-2.94, 5.65, 8.78], [1.43, 2.82, 10.46], [3.76, 5.64, 12.02], [-0.0, 2.82, 13.65], [-1.96, 8.46, 13.65], [1.96, 2.82, 13.65], [-3.76, 5.64, 15.28], [-1.44, 8.46, 16.91], [0.0, 0.0, 18.53], [-1.96, 5.64, 18.53], [-3.23, 5.64, 18.53], [1.44, 2.82, 20.16], [3.76, 5.64, 21.79], [0.0, 2.82, 23.42], [-1.96, 8.46, 23.42], [1.96, 2.82, 23.42], [-4.01, 5.62, 24.92], [-1.35, 7.8, 26.33], [-0.21, 0.37, 28.3], [-2.23, 5.62, 28.82], [-3.44, 5.79, 28.41], [1.88, 3.06, 29.07], [-1.59, 2.84, 7.21], [0.29, 5.65, 8.77], [3.52, 5.65, 8.8], [2.26, 5.65, 8.78], [1.43, 8.46, 10.46], [-1.44, 5.64, 12.02], [0.0, 8.46, 13.65], [-1.96, 2.82, 13.65], [1.96, 8.46, 13.65], [1.44, 5.64, 15.28], [-1.44, 2.82, 16.91], [0.0, 5.64, 18.53], [3.23, 5.64, 18.53], [1.96, 5.64, 18.53], [1.44, 8.46, 20.16], [-1.44, 5.64, 21.79], [0.0, 8.46, 23.42], [-1.96, 2.82, 23.42], [1.96, 8.46, 23.42], [1.92, 5.64, 25.21], [-1.43, 3.16, 26.78], [-0.24, 5.72, 29.21], [2.98, 6.13, 28.73], [1.87, 6.09, 29.48], [0.68, 8.8, 29.14], [-0.79, 2.95, 43.19], [1.73, 9.06, 42.93], [-4.24, 6.67, 43.08], [0.91, 6.49, 43.03], [1.67, 3.91, 42.69], [-0.78, 10.09, 42.67], [-1.42, 5.31, 42.18], [3.22, 6.66, 41.69], [-2.58, 7.47, 41.16], [0.11, 7.97, 40.93], [-4.27, 5.45, 40.86], [0.91, 5.44, 40.78], [0.12, 2.86, 40.6], [-2.58, 3.32, 40.4], [3.18, 4.17, 40.07], [-1.37, 5.49, 39.34], [4.4, 6.3, 38.98], [1.72, 6.8, 38.7], [0.89, 9.9, 38.6], [0.94, 4.25, 38.57], [-3.48, 7.33, 38.46], [-0.79, 7.83, 38.22], [-1.35, 2.99, 37.83], [3.19, 4.32, 37.14], [-2.58, 5.12, 36.74], [0.12, 5.62, 36.5], [0.93, 8.71, 36.37], [0.91, 3.07, 36.37], [0.12, 0.53, 36.24], [2.6, 6.69, 35.98], [-1.99, 7.45, 35.64], [-1.33, 3.2, 34.93], [-0.77, 9.58, 34.57], [1.72, 4.49, 34.38], [0.91, 7.54, 34.05], [0.98, 1.92, 34.18], [-3.46, 5.05, 34.06], [-0.72, 5.48, 33.71], [3.92, 6.32, 33.51], [-1.93, 7.58, 32.76], [2.61, 8.41, 32.21], [0.08, 3.32, 32.22], [0.97, 6.16, 31.64], [-4.21, 6.47, 31.8], [0.17, 9.64, 32.05], [2.74, 4.34, 31.95], [-1.92, 5.18, 31.24], [3.75, 6.4, 30.74]], "relaxed_positions_A": [[-1.59, 8.48, 7.21], [-4.91, 5.65, 8.77], [-1.68, 5.65, 8.8], [-2.94, 5.65, 8.78], [1.43, 2.82, 10.46], [3.76, 5.64, 12.02], [0.0, 2.82, 13.65], [-1.96, 8.46, 13.65], [1.96, 2.82, 13.65], [-3.76, 5.64, 15.28], [-1.44, 8.46, 16.91], [0.0, 0.0, 18.53], [-1.96, 5.64, 18.53], [-3.23, 5.64, 18.53], [1.44, 2.82, 20.16], [3.76, 5.64, 21.79], [0.0, 2.82, 23.42], [-1.96, 8.46, 23.42], [1.96, 2.82, 23.42], [-4.16, 5.58, 24.96], [-1.25, 7.38, 26.26], [-0.07, 0.36, 28.3], [-2.09, 5.55, 28.85], [-3.32, 5.74, 28.51], [2.1, 3.06, 28.97], [-1.59, 2.84, 7.21], [0.29, 5.65, 8.77], [3.52, 5.65, 8.8], [2.26, 5.65, 8.78], [1.43, 8.46, 10.46], [-1.44, 5.64, 12.02], [0.0, 8.46, 13.65], [-1.96, 2.82, 13.65], [1.96, 8.46, 13.65], [1.44, 5.64, 15.28], [-1.44, 2.82, 16.91], [0.0, 5.64, 18.53], [3.23, 5.64, 18.53], [1.96, 5.64, 18.53], [1.44, 8.46, 20.16], [-1.44, 5.64, 21.79], [0.0, 8.46, 23.42], [-1.96, 2.82, 23.42], [1.96, 8.46, 23.42], [2.09, 5.53, 25.38], [-1.35, 3.15, 26.84], [-0.08, 5.62, 29.15], [3.12, 6.15, 28.63], [1.95, 6.08, 29.26], [0.63, 8.73, 29.05], [-0.85, 3.04, 43.14], [1.66, 9.14, 42.88], [-4.31, 6.75, 43.03], [0.85, 6.58, 42.98], [1.61, 4.0, 42.64], [-0.84, 10.18, 42.62], [-1.48, 5.4, 42.14], [3.15, 6.75, 41.65], [-2.65, 7.55, 41.12], [0.05, 8.06, 40.88], [-4.33, 5.54, 40.82], [0.84, 5.53, 40.73], [0.05, 2.95, 40.56], [-2.65, 3.41, 40.35], [3.11, 4.25, 40.02], [-1.43, 5.58, 39.3], [4.34, 6.39, 38.93], [1.66, 6.89, 38.66], [0.83, 9.99, 38.56], [0.87, 4.34, 38.53], [-3.55, 7.42, 38.42], [-0.85, 7.92, 38.18], [-1.42, 3.08, 37.78], [3.12, 4.41, 37.09], [-2.64, 5.21, 36.69], [0.05, 5.71, 36.46], [0.86, 8.8, 36.33], [0.85, 3.16, 36.33], [0.05, 0.61, 36.2], [2.54, 6.77, 35.93], [-2.07, 7.54, 35.57], [-1.39, 3.27, 34.87], [-0.84, 9.66, 34.5], [1.64, 4.57, 34.32], [0.83, 7.61, 33.98], [0.89, 2.01, 34.12], [-3.55, 5.13, 34.01], [-0.82, 5.57, 33.68], [3.83, 6.39, 33.45], [-2.01, 7.68, 32.72], [2.6, 8.5, 32.2], [0.09, 3.43, 32.12], [0.88, 6.2, 31.59], [-4.27, 6.59, 31.77], [0.15, 9.77, 31.95], [2.7, 4.43, 31.89], [-2.06, 5.26, 31.13], [3.72, 6.48, 30.69]], "largest_force_eV_per_A": 0.049}, "notes_on_the_results": {"warnings": ["The slab of Cs₂PtC₂ carries a field, by which its levels are put 0.33 eV lower at the interface than in its middle. The values are less sure for that.", "The interface has rearranged, moving an atom of Cs in Cs₂PtC₂ by 1.2 Å. The work includes that, and another search could end elsewhere."]}, "run_times": ["structure search with the learned potential PET-MAD and D3 (98 atoms): 339 s on 16 vCPUs (AMD EPYC).", "r²SCAN+rVV10 potentials and edges of a bulk crystal in our DFT code (5 atoms): 6 s on 16 vCPUs (AMD EPYC).", "HSE06 band edges of a bulk crystal in our DFT code (5 atoms): 8 s on 16 vCPUs (AMD EPYC).", "r²SCAN+rVV10 relaxation of a slab in our DFT code, 2 runs (98 atoms): 309 to 608 s each on 16 vCPUs (AMD EPYC).", "r²SCAN+rVV10 single point of a slab in our DFT code, 2 runs (98 atoms): 795 to 1,016 s each on 16 vCPUs (AMD EPYC, Intel Xeon).", "r²SCAN+rVV10 relaxation of a slab in our DFT code, 5 runs (48 to 98 atoms): 28 to 150 s each on 16 vCPUs (AMD EPYC, Intel Xeon).", "r²SCAN+rVV10 single point of a slab in our DFT code, 5 runs (48 to 98 atoms): 28 to 145 s each on 16 vCPUs (AMD EPYC, Intel Xeon)."]}